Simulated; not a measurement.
{"formula": "Gd2CdS4", "space_group": "Fd-3m", "property": "magnetic ordering temperature, exchange couplings and magnons", "method": {"name": "r²SCAN+rVV10 fit to collinear orders' energies, with a classical Monte Carlo", "program": "The DFT code and UppASD 6.0.2", "known_error": "Our tests had too few crystals with such spins to give its error."}, "notes": ["These values belong to the calculated collinear order, which may well not be the real one, and another order would have others.", "The couplings are from the energies of collinear orders, with the relaxed crystal held. 10 runs were made, in cells of up to 28 atoms. The k-meshes have 16 to 27 points.", "The Curie–Weiss temperature is much rougher than an ordering temperature, and can have the wrong sign where couplings compete.", "A coupling's neighbours are the number of such pairs that an atom of its first site has, on average.", "With the same couplings, quantum spins S would have mean-field and Curie–Weiss temperatures (S + 1)/S times as large as these classical ones.", "The model leaves out the spins' dipolar energy, which matters where they order at a few kelvin.", "The remaining notes are on the crystal's structure and ground state.", "The gap in r²SCAN+rVV10 is typically 20 to 30% too narrow, by our tests.", "r²SCAN+rVV10 can choose the wrong magnetic order, or give one to a crystal that really has none."], "caution": "Some of these results are doubtful; see the notes after them.", "structure": {"origin_choice": 2, "cell": {"a": 11.294}, "sites": [["Gd", "16c", 0, 0, 0], ["Cd", "8b", 0.375, 0.375, 0.375], ["S", "32e", 0.244, 0.244, 0.244]], "relaxed_in": "r²SCAN+rVV10", "starting_structure": "a guess, made by putting other elements into another crystal's structure, and relaxing or resizing it with learned potentials"}, "values": {"neel_temperature_K": 0.52, "mean_field_temperature_K": 4.2, "curie_weiss_temperature_K": -13, "model_keeps_the_order": true, "magnon_bandwidth_meV": 0.59, "mean_spins_with_what_they_induce_μB": {"Gd": 7.0}, "chief_couplings": [{"pair": "Gd–Gd", "distance_Å": 3.99, "neighbours": 6, "spins": "67% opposed", "J_meV": -0.52}, {"pair": "Gd–Gd", "distance_Å": 6.92, "neighbours": 12, "spins": "67% opposed", "J_meV": -0.01}]}, "ground_state": {"method": "r²SCAN+rVV10", "program": "dft", "energy_above_hull_meV_per_atom": 42, "magnetic_order": "antiferromagnetic"}, "notes_on_the_results": {"notes": ["They are fitted to E = −Σ J e·e over pairs of unit vectors, so a positive J favours parallel spins. There are 4 couplings, out to 8.0 Å, which take in those of longer bonds. Of the couplings, 2 are too small to tell from none, and taken as none. The fit misses the energies by 0.03 meV per spin, where those energies span 2.2 meV per spin. So large a misfit could hide weak couplings that matter, so the results are rough.", "All of one atom's couplings add up to: Gd +1.09 meV. In such a sum each counts as positive where it favours this order. In the model, parallel spins lie 2.2 meV per spin above this order, with the structure held.", "In the model this order is stable against every small turn, so no spiral, canting or other order lies lower.", "Couplings that oppose this order cancel 50% of those that favour it. The Monte Carlo's figure is sensitive to errors in that share.", "The magnons are from linear spin-wave theory without anisotropy, and a softer mode lies below the long waves, so no speed is given for them.", "The remaining notes are on the crystal's structure and ground state.", "Learned potentials relaxed some other structures of this formula and put them higher, and DFT didn't calculate them, so one may still be lower."]}, "run_times": {"this_property": ["r²SCAN+rVV10 single point, 3 runs (14 atoms, 3×3×3 k-mesh, spin-polarised): 23 to 28 s each on 4 vCPUs (Intel Xeon), summing to 74 s.", "r²SCAN+rVV10 single point, 7 runs (28 atoms, spin-polarised): from 8 s to 47 s (both of those: 16 k-points) on 16 vCPUs (Intel Xeon), summing to 2.9 min.", "UppASD, classical Heisenberg Monte Carlo temperature scan with the model's ground state and spin waves (4 spins and 36 couplings per cell, supercells of some thousands of spins): 27 s on 16 vCPUs (AMD EPYC).", "Together these used 59 vCPU-minutes."]}}